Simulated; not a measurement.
{"property": "local vibrational modes of a defect", "host": "α-quartz SiO₂", "formula": "SiO2", "defect": "S on a site of O", "symbol": "S_O", "charge": "+1", "space_group_of_the_host": "P3_221", "series": ["Local modes of an atom on a site of O in α-quartz SiO₂", "Local modes of S_O in α-quartz SiO₂, by charge", "Local modes of S_O(+1) across hosts"], "method": "Every value is calculated by DFT, and not measured, in the plane-wave PAW program VASP 6.6.1, and is in the meta-GGA r²SCAN unless it's under another method's name. The cell has 72 sites, on the lattice of r²SCAN in our DFT code, with one mean-value k-point, a cutoff of 500 eV and the PAW files O_GW_new, S_GW and Si. Its charge has a uniform background, and its forces no correction for that. Each run began with a rough one in PBEsol, from neutral atoms, whose mismatch in charge can set off a BRMIX warning there. The form and spin that it starts from were the lowest at this charge in HSE06, in a search of many sites, shapes and spins in our DFT code, on an earlier build, in which this charge is stable for some Fermi levels. That leaves out states whose carrier spreads into the host's bands. Such a search misses a lower form in about 4% of cases. r²SCAN relaxed that start, and moved the light atom (S#1) by ±0.02 Å along three axes. The other force constants began as the perfect supercell's in r²SCAN, with guessed springs for new bonds. Those that a local mode needs were then calculated, by further moves along it, until at least 95% of it lay along calculated moves. That analysis is by our own code. To compare methods, the screened hybrid HSE06 and the GGAs PBEsol and RPBE were each set to relax the defect in that cell, and to move one light atom there along its stiffest axis. All keep that one lattice. Each method's own would change its values. There is no dispersion term, spin–orbit coupling, temperature or zero-point expansion of the lattice.", "lab_check": "For modes of heavier atoms, r²SCAN passed a check against 45 measured lines in semiconductors, with none in an oxide. It found no mode for one. Its harmonic values of the rest were 2.0% off on average and 9% at worst, and its changes between defects in one host were 8% off, with the right sign in 269 of the 270 that were over 3%. HSE06 was about 2% off, and PBEsol and RPBE 3 to 4% too low. Over both H and heavier atoms, 45 isotope shifts were 4.6% off. Most of the measured lines were read in abstracts, reviews and tables, and no mode in a gap of the host's bands was among them.", "known_error": "In 95 defects in oxides, nitrides and other crystals with wide gaps, a cell of about twice this size changed local modes by 0.5% on average and 2.6% at most, but for one that relaxed otherwise. A 2×2×2 k-mesh changed those of about 120 defects by 0.2% on average and 3% at most. Harder PAW files at 950 eV changed 115 defects' modes by 0.5% on average and 7% at most. Moving every atom changed three defects' by at most 0.2%. A mode near a band's edge can count as local in one cell and not in another, and one can be missed if it's weakly localised, above all in a gap, or if it lies mostly on a displaced neighbour. Under 1,000 cm⁻¹ HSE06's values, which come from its forces, are now and then rough. ", "definitions": "A local mode here lies outside the perfect crystal's phonon bands (over 1% above their top, or in a gap and 2.5% clear of them), and has at least 30% of its kinetic energy on the light atoms and their neighbours. The defect's other atoms may have modes of their own, which are given apart, and only where they were calculated and lie over 2% above the bands. The point group is that of the atoms within about 3 Å of the defect, to 0.05 Å. Modes that it makes degenerate are given as one, at their mean, since the cell's shape and its k-points can split them, and can lower the point group too. Wavenumbers are harmonic unless they're called anharmonic, and are for each element's commonest isotope. Whether a mode shows in infrared absorption or Raman scattering isn't calculated. A light atom's force constants and own wavenumbers are with every other atom held, along its three principal axes, and aren't lines of a spectrum. Its quartiles are those of the wavenumbers among which its kinetic energy along that axis is shared once all atoms move. Inside the host's bands these are rough, since they rest mostly on the perfect crystal's force constants, and are no sharp lines. A small v is a vacancy.", "structure_in_r²SCAN": {"shape": "One S lies 0.63 Å from a 2-fold site of O, with 2 Si at 2.17 to 2.18 Å.", "point_group": "C1", "atoms_Å": {"S#1": "0.000 0.000 0.000", "Si#2": "-1.869 0.895 0.635", "Si#3": "1.075 1.196 -1.468"}, "largest_force_left_eV/Å": 0.006}, "electrons_in_r²SCAN": {"net_spin_μB": 1, "moments_in_the_atoms'_spheres_μB": {"S#1": 0.51}, "least_gap_within_one_spin_at_the_k_point_eV": 1.27, "energies_of_other_net_spins_above_it_unrelaxed_eV": {"3 μB": 7.11}}, "top_of_the_host's_phonon_bands_in_r²SCAN": "1226 cm⁻¹, from the force constants of a perfect cell of 144 sites. Those lack the long-range field of the longest longitudinal optical waves, which may lie higher, or in a gap. Without that field a gap among the optical bands can also close, and a mode in it then isn't listed.", "local_modes": "In r²SCAN none was found about S#1, whose motion is shared among the host's own modes, or only weakly localised.", "light_atoms_in_r²SCAN": [{"atom": "S#1", "neighbours_Å": {"Si#2": 2.167, "Si#3": 2.177}, "angle_between_them_°": 113, "principal_axes": [{"axis": "-0.85 -0.06 0.53", "force_constant_eV/Å²": 18.6, "own_wavenumber_cm⁻¹": 397, "quartiles_cm⁻¹": [260, 440, 470]}, {"axis": "0.31 -0.87 0.39", "force_constant_eV/Å²": 12.1, "own_wavenumber_cm⁻¹": 320, "quartiles_cm⁻¹": [190, 280, 350]}, {"axis": "0.43 0.50 0.75", "force_constant_eV/Å²": 3.1, "own_wavenumber_cm⁻¹": 163, "quartiles_cm⁻¹": [100, 150, 180]}]}], "own_wavenumber_of_S#1_along_its_stiffest_axis": {"by_method_cm⁻¹": {"r²SCAN": 397, "HSE06": 397, "PBEsol": 389, "RPBE": 396}, "methods'_range_as_%_of_their_mean": 2.1}, "bonds_by_method_Å": {"mean from S#1 to Si#2 and Si#3": {"r²SCAN": 2.172, "HSE06": 2.176, "PBEsol": 2.167, "RPBE": 2.168}}, "host_crystal": {"primitive_cell_Å": ["4.9192 0.0000 0.0000", "-2.4596 4.2602 0.0000", "0.0000 0.0000 5.4160"], "supercell_matrices": {"72 sites": [[-1, -2, -1], [1, 2, -1], [2, 0, -1]]}}, "run_times": ["r²SCAN relaxation, force constants and local modes, in VASP, in the small cell (72 atoms): 1,819 s on 16 vCPUs (AMD EPYC).", "HSE06 relaxation and displacements, in VASP, in the small cell (72 atoms): 2,199 s on 32 vCPUs (Intel Xeon).", "PBEsol relaxation and displacements, in VASP, in the small cell (72 atoms): 452 s on 16 vCPUs (Intel Xeon).", "RPBE relaxation and displacements, in VASP, in the small cell (72 atoms): 682 s on 16 vCPUs (AMD EPYC).", "r²SCAN single point at another spin, in VASP, in the small cell (72 atoms): 157 s on 16 vCPUs (AMD EPYC)."]}